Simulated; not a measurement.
{"formula": "Ra2PbF6", "space_group": "Immm", "property": "Bader charges", "method": {"name": "r²SCAN, with Bader's analysis of the density", "program": "our DFT code", "known_error": "In our tests on over 100 crystals, our DFT code's and VASP's mean charges of an element differed by 0.01 e in the median, and by about 0.3 e at most, in perchlorates, where our DFT code's match a calculation with all the electrons."}, "notes": ["A Bader charge is not an oxidation state: in a salt it's usually smaller, and in an alloy it also counts how the atoms share the space.", "Our own script averages the atoms' charges, and gives any maximum of the density on a bond between two like atoms of a non-metal or metalloid to those atoms.", "The values leave out spin–orbit coupling.", "The remaining notes are on the crystal's structure and ground state.", "Nearly all the compounds of Ra from which the hull is built are copies of like elements' compounds, so a missing competing phase is likelier than usual.", "Without spin–orbit coupling, the gap in r²SCAN of a halide of Tl or Pb is typically about 10% too narrow.", "With spin–orbit coupling a gap in r²SCAN is usually too narrow, so it needn't be nearer the real one than the gap without."], "values": {"mean_charges_e": {"Ra": 1.75, "Pb": 1.62, "F": -0.85}, "mean_basin_volumes_Å3": {"Ra": 27.9, "Pb": 21.8, "F": 16.3}}, "structure": {"cell": {"a": 4.418, "b": 6.243, "c": 13.159}, "sites": [["Ra", "4i", 0, 0, 0.3358], ["Pb", "2a", 0, 0, 0], ["F", "4h", 0, 0.2696, 0.5], ["F", "8l", 0, 0.2406, 0.159]], "relaxed_in": "r²SCAN", "starting_structure": "a guess, made by putting other elements into another crystal's structure, with its cell estimated from like compounds, by learned potentials and a fit to DFT's volumes"}, "ground_state": {"method": "r²SCAN", "program": "our DFT code", "energy_above_hull_meV_per_atom": 13, "magnetic_order": "none"}, "notes_on_the_results": {"notes": ["The basins leave out 3% of the cell, where the density is under 0.001 electrons per bohr³."]}, "run_times": {"this_property": ["Our DFT code, r²SCAN single point with Bader charges (9 atoms, 192 k-points): 19 s on 4 vCPUs (Intel Xeon)."]}}